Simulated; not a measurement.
{"reaction": "SiH2Cl2 + CH3OH → SiHCl2OCH3 + H2", "what": "Protolysis in the gas: the CH3O of CH3OH takes the place of H on Si, and that leaves with its H.", "about": "One reaction of two uncharged molecules in the gas. The first is a precursor for atomic layer or chemical vapour deposition, a fragment of one or the product of its earlier exchanges, and the other a co-reactant, etchant, by-product or radical that it may meet. Such reactions run where doses overlap, and are only analogues of those on a surface. The reaction was listed by rule, so the same pair may react faster in another way, and its molecules may never have been made. Each is taken as a monomer, though some, such as BH3 and many of Al's, dimerise. Formulas show which atoms are joined, and no multiple bonds.", "method": {"program": "PySCF 2.15.1, in Gaussian basis sets with density fitting. Elements beyond Kr have scalar-relativistic core potentials, and lighter ones no relativity.", "search": "The learned potential OrbMol-v2 searched each molecule's shapes, conformers and spins. It sought the path from random guesses with the bonds half made, and by drawing the free molecules together, and followed each saddle down on both sides. Isomers of one complex are taken to interconvert freely.", "structures": "The lowest few forms of each molecule and the lowest path's saddles were relaxed in ωB97X-D3(BJ), in def2-TZVP with def2-SVP on C and H. So were that path's intermediates, and the reactants' complex and the deepest one where the potential binds them by over 34 kJ/mol, in one whole spin. That functional also gave the harmonic vibrations (by finite differences), the dipoles, the Mayer bond orders and the Hirshfeld charges, whose free atoms are spherical, spin-restricted Hartree–Fock ones.", "energies": "Single points on those structures in def2-TZVPD, with no counterpoise correction. ωB97M-V is the main method, and each molecule has the spin that is lowest in it. Open shells are unrestricted, and so is a singlet saddle, pair's complex or molecule with a partly filled d shell, where ωB97X-D3(BJ) finds that lower. Those states were tested for stability only in that functional, from which the others start. The d⁰ molecules of Cr, Ru and Os were tested too, unless a doubt says otherwise, but are taken as open shells only where all four functionals prefer that by 8 kJ/mol or more, since exact exchange favours it. Other singlet molecules are restricted and untested. r²SCAN has no exact exchange, and usually puts barriers too low. Spin–orbit coupling is left out, but for the levels of free O, OH and halogen atoms, which are from separate first-order PBE0 runs in our DFT code.", "CCSD(T)": "On restricted Hartree–Fock orbitals with a frozen core, in def2-TZVPP, plus MP2's change on going to def2-QZVPP. It isn't extrapolated to a complete basis. Transition metals' outer s and p shells, and the d shells of Ga to Br and In to I, are correlated in these valence bases with no counterpoise correction, which overbinds their saddles and complexes (by up to 26 kJ/mol, or 39%, in a few tests in MP2).", "thermal_terms": "Ideal gases at 1 bar, of rigid rotors with unscaled harmonic vibrations, each in one conformer. The entropy of modes under about 100 cm⁻¹ is damped by Grimme's formula. All the methods share these terms.", "rates": "Transition-state theory from the free reactants over each saddle, with Eckart's tunnelling. That is in series with their meeting, as hard spheres 5 Å across, and with the products' parting, by detailed balance with such a meeting (or for a single product, with its falling apart at kT/h). They're forward rates, in the limit of high pressure, with any complex in a steady state. An error of 10 kJ/mol changes one eightfold at 300 °C. The shared entropies' error can be tenfold too, and isn't in the spread."}, "known_errors": ["Against measurements on small molecules, ωB97M-V missed three of our five marks. Its reaction enthalpies are off by 7 kJ/mol on average (8%) in 27 cases with no transition metal, which passed, and by 20 (24%) in 14 with one, which missed. Its 16 rates of abstraction are off threefold on average, which passed. Its 12 other rates are off twentyfold, and their changes between like cases by 106%, which missed. The worst are its only two of transition metals: Ti(NMe2)4 with NH3 is ten million times too slow, for no known reason, and Fe(CO)4 with H2, which changes spin, 20,000 times too fast. Its 20 activation energies are off by 7 kJ/mol (42%), which missed. In that order CCSD(T), which lacks that Ti case, is off by 6%, 16%, elevenfold, eightfold and 21%. Four more cases have no calculated rate. Nearly all the rates are of silanes and germanes, and none is of Mo, W, Ru, Rh or Ir, nor of an exchange between centres, a silylation, an addition to an oxo or a transfer of O.", "In 47 random cases with a rate, most of them small, a separate search from other random starts gave one over ten times higher in 1 (2%), by 300,000 times, and over ten times lower in 2.", "DFT refines only the potential's lowest saddle for a stage, unless that fails. "], "molecules": {"SiH2Cl2": {"spin": "singlet", "reacting_bonds": ["Si–H 1.47 Å, order 0.94"], "charges_e": ["Si +0.35"], "dipole_D": 1.23, "symmetry_number": 2}, "CH3OH": {"spin": "singlet", "reacting_bonds": ["H–O 0.96 Å, order 0.98"], "dipole_D": 1.78, "symmetry_number": 1}, "SiHCl2OCH3": {"spin": "singlet", "reacting_bonds": ["Si–O 1.62 Å, order 1.26"], "charges_e": ["Si +0.41"], "dipole_D": 1.41, "symmetry_number": 1}, "H2": {"spin": "singlet", "reacting_bonds": ["H–H 0.76 Å, order 1.00"], "dipole_D": 0.0, "symmetry_number": 2}}, "reaction_enthalpy_at_298_K_kJ_mol": {"ωB97M-V": -110.1, "PW6B95-D3(BJ)": -108.2, "PBE0-D3(BJ)": -101.6, "r²SCAN-D4": -114.4, "CCSD(T)": -109.6, "range": "12.8 kJ/mol, 12% of their mean size", "signs": "agree"}, "of_which_zero_point_kJ_mol": -16.8, "reaction_entropy_at_298_K_J_mol_K": -40.2, "ωB97M-V_reaction_free_energy_at_1_bar_kJ_mol": {"100 °C": -94.7, "200 °C": -90.6, "300 °C": -86.7, "400 °C": -83.1}, "paths": [{"whole_spin": "singlet", "tries": 192, "path": "The lowest found. A lower one may exist.", "stages": [{"saddle_between": "the reactants' complex and the products' complex, by descents in DFT", "imaginary_mode_cm-1": "1307i", "enthalpy_over_the_free_reactants_at_298_K_kJ_mol": {"ωB97M-V": 107.7, "PW6B95-D3(BJ)": 108.3, "PBE0-D3(BJ)": 101.0, "r²SCAN-D4": 94.3, "CCSD(T)": 116.5, "range": "22.2 kJ/mol, 21% of their mean size", "signs": "agree"}, "of_which_zero_point_kJ_mol": -5.0, "entropy_at_298_K_J_mol_K": -159.0, "parting": ["Si–H 1.72 Å, order 0.58", "H–O 1.13 Å, order 0.51"], "forming": ["Si–O 1.79 Å, order 0.76", "H–H 1.14 Å, order 0.35"], "other_bonds_between_the_two": ["Si–H 1.88 Å, order 0.18"], "charge_on_the_first_reactants_atoms_e": -0.17, "structure_Å": "Cl 0.00 0.00 0.00; Si 1.48 1.38 -0.37; H 2.72 0.91 -1.01; H 2.17 1.05 1.16; Cl 0.67 2.32 -2.08; C 0.17 3.71 0.78; H -0.71 3.12 1.07; H 0.41 4.46 1.55; H -0.01 4.20 -0.19; O 1.32 2.85 0.63; H 1.74 2.09 1.35"}]}], "rates": {"°C": [100, 200, 300, 400], "log10_rate_constant_cm3_per_molecule_and_s": {"ωB97M-V": [-29.3, -26.2, -24.1, -22.6], "PW6B95-D3(BJ)": [-29.4, -26.3, -24.2, -22.7], "PBE0-D3(BJ)": [-28.3, -25.5, -23.5, -22.1], "r²SCAN-D4": [-27.4, -24.7, -22.9, -21.6], "CCSD(T)": [-30.5, -27.2, -24.9, -23.3], "range": [3.1, 2.5, 2.0, 1.7]}, "ωB97M-V_log10_chance_per_collision": [-19.9, -16.9, -14.9, -13.4], "ωB97M-V_limited_at_300_°C_by": "a saddle", "ωB97M-V_tunnelling_factor_at_the_highest_saddle": [3.8, 2.1, 1.6, 1.4]}, "run_times": ["search over shapes, conformers and spins, with the learned potential OrbMol-v2, 4 runs (2 to 9 atoms): 12 to 16 s each on 4 vCPUs (AMD EPYC, Intel Xeon).", "ωB97X-D3(BJ) relaxations and vibrations, and single points in four functionals, in PySCF, 3 runs (2 to 6 atoms): 8 to 66 s each on 4 vCPUs (AMD EPYC).", "ωB97X-D3(BJ) relaxations and vibrations, and single points in four functionals, in PySCF (9 atoms): 198 s on 8 vCPUs (AMD EPYC).", "search for a reaction's path, with the learned potential OrbMol-v2, 2 runs (11 atoms): 178 to 192 s each on 16 vCPUs (AMD EPYC, Intel Xeon).", "ωB97X-D3(BJ) saddle search and vibrations, and single points in four functionals, in PySCF (11 atoms): 736 s on 8 vCPUs (Intel Xeon).", "CCSD(T) in a triple-zeta basis, and MP2 in that and a quadruple-zeta one, in PySCF, 2 runs (9 to 11 atoms): 392 to 574 s each on 8 vCPUs (AMD EPYC, Intel Xeon).", "CCSD(T) in a triple-zeta basis, and MP2 in that and a quadruple-zeta one, in PySCF, 3 runs (2 to 6 atoms): 4 to 63 s each on 4 vCPUs (AMD EPYC)."]}